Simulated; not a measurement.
{"formula": "Mg2Ag7", "space_group": "Cmcm", "property": "orbital make-up of the electronic states", "method": {"name": "r²SCAN, with Löwdin's projections of the states", "program": "our DFT code", "known_error": "In our tests on 61 crystals, our DFT code and VASP agreed within 0.05 eV on a centre and 1 point on a share nine times in ten, but another choice of orbitals often changes a share by 10 to 60% of itself, and typically moves a centre by 0.1 eV, or by 0.3 for an early metal's d and 0.7 for a metal's p."}, "notes": ["Our DFT code projects the states on free atoms' orbitals, made orthogonal by Löwdin's method, and our own script averages over energy, so counts and shares are approximate.", "A shell's centre is the mean energy of the middle 80% of its filled states, over all its element's atoms, and its marks are the means around their 10% and 90% points. Its count includes its share of the bonds, so a formally empty shell has one too.", "Energies are from the Fermi level, and states are counted down to −12 eV. A shell may have gaps between its marks, so its centre is a mean and needn't be a level. Weight in a distant band can pull a mark far out, and the centre too.", "Densities of states are of both spins, and are converged to about 5%, except beside narrow peaks and in dips. Those at the Fermi level are averaged over about 0.1 eV, so beside a steep edge they take in its tail."], "caution": "Some of these results are doubtful; see the notes after them.", "structure": {"cell": {"a": 8.785, "b": 5.024, "c": 14.262}, "sites": [["Mg", "8f", 0, 0.1862, 0.088], ["Ag", "4c", 0, 0.5196, 0.25], ["Ag", "8g", 0.1684, 0.0139, 0.25], ["Ag", "16h", 0.1653, 0.3181, 0.5819]], "relaxed_in": "r²SCAN", "starting_structure": "a guess, made by putting other elements into another crystal's structure, and relaxing or resizing it with learned potentials"}, "values": {"filled_shells": {"Ag 4d": {"electrons_per_atom": 9.9, "centre_eV": -5.0, "lower_mark_eV": -6.2, "upper_mark_eV": -3.8}}, "states_at_the_fermi_level_per_eV_per_atom": 0.25, "mean_states_per_eV_per_atom_in_ranges_from_the_fermi_level": {"−1.5 to 0 eV": 0.27, "−0.3 to 0 eV": 0.28, "0 to 0.3 eV": 0.26, "0 to 1.5 eV": 0.26}, "shares_at_the_fermi_level_percent": {"Ag 4d": 10, "the rest": 90}, "states_at_the_fermi_level_per_eV_per_atom_of_its_element": {"Ag 4d": 0.03}}, "ground_state": {"method": "r²SCAN", "program": "our DFT code", "energy_above_hull_meV_per_atom": 14, "magnetic_order": "none"}, "notes_on_the_results": {"notes": ["Within 1.5 eV of the Fermi level the density of states, per eV and atom and averaged over about 0.1 eV, is highest (0.30) at +0.50 eV. Within 1.5 eV of the Fermi level it is lowest (0.23) at +0.90 eV.", "The rest of the states lies in shells that aren't named, such as most elements' outer s, or in no orbital, as between the atoms. At the Fermi level it is so large that the named shells are a poor description. Most metals' empty p shells aren't projected on, so their neighbours' counts and shares take in part of that weight."]}, "run_times": {"this_property": ["Our DFT code, r²SCAN single point with density of states (18 atoms, 192 k-points, 1,125-point k-mesh for the density of states): 89 s on 16 vCPUs (Intel Xeon)."]}}